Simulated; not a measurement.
{"series": "Nb clusters on bare WC(0001), ending in W", "what_changes": "the number of atoms", "about": "These values are gathered from the members' own records, and the series may have further members that aren't given here. A pair of members is compared in the methods that have both. The methods disagree on it if two put it in opposite orders, each by more than any stated margin, and it's otherwise too close to tell if one is within that margin. Signs are counted likewise. A percentage is null where the mean size is within the margin. Agreement between methods doesn't show that they're right.", "quantities": [{"quantity": "binding of the last atom, against a lone adatom, in eV", "methods_and_checks": ["Slab DFT in our DFT code, on the lowest flat and heaped clusters that a search with learned potentials and DFT found. Each semilocal method relaxed those, and any hybrid's or VASP's values are single points. A positive binding is a gain. One that breaks or much stretches a bond of the slab counts as reacted, and is used only where no other was found, or where most clusters react. A cluster is heaped if an atom sits on top of others, or stands over 1.2 Å above one and clearly further from the slab, so an upright one counts. Any other is called flat, and can be tilted, puckered or even three-dimensional. Either may be a saddle. This method missed our own marks against measurements. In r²SCAN+rVV10, dimers' binding on metals had a median error of 47% (0.09 eV; always guessing the measured median gives 34%), too strong in 6 of 14, with the right sign in 10 of 11 changes over 0.1 eV. Lone atoms' binding, nearly all on metals, had a median error of 26% (0.53 eV; always guessing the measured median gives 15%), too strong in 21 of 26, with the right sign in 48 of 62 changes over 0.1 eV. Whether the flat cluster of six is the lower gave the observed wetting in 50 of 59 pairs, and wrongly said 'wets' in 9 and 'does not wet' in 0, while guessing that metals alone are wetted gets 50. No nitride, silica or passivated face was among these. The search can miss a form's lowest cluster, and the slab, its mesh or a sheet's cell can be too small. A search of twice the effort from another seed, on 25 random pairs whose surface mostly stays intact, ended over 0.1 eV lower for 8 of 129 structures and as much higher for 1 (by at most 1.2 eV, or 11% of that one's binding against free atoms). It found 6 forms that the first hadn't, and missed 3. With a denser mesh (and a metal one layer thicker) or a wider sheet, the binding per atom of 12 clusters of four against free atoms moved by at most 0.09 eV (2%). Heaped less flat moved by at most 0.11 eV (10% of its mean size), but for one case whose new search missed the lowest heap, by 2.0 eV."], "members": [{"member": "2 atoms", "note": "Its own record lists doubts.", "r²SCAN+rVV10": 0.4, "RPBE": 0.53, "PBEsol": 0.67}, {"member": "3 atoms", "note": "Its own record lists doubts.", "r²SCAN+rVV10": 0.54, "RPBE": 0.62, "PBEsol": 0.73}, {"member": "4 atoms", "note": "Its own record lists doubts.", "r²SCAN+rVV10": 0.54, "RPBE": 0.64, "PBEsol": 0.85}], "agreement": {"margin": 0.05, "all methods": {"on_each_member's_sign": {"agree": 3, "disagree": 0}, "on_each_pair's_order": {"agree": 2, "disagree": 0, "too_close_to_tell": 1}}, "RPBE against r²SCAN+rVV10": {"on_each_member's_sign": {"agree": 3, "disagree": 0}, "on_each_pair's_order": {"agree": 2, "disagree": 0, "too_close_to_tell": 1}, "mean_difference": 0.103, "mean_absolute_difference_as_percent_of_the_mean_size": 20.9, "mean_absolute_difference_in_changes_between_members_as_percent_of_their_mean_size": 35.7}, "PBEsol against r²SCAN+rVV10": {"on_each_member's_sign": {"agree": 3, "disagree": 0}, "on_each_pair's_order": {"agree": 2, "disagree": 0, "too_close_to_tell": 1}, "mean_difference": 0.257, "mean_absolute_difference_as_percent_of_the_mean_size": 52.0, "mean_absolute_difference_in_changes_between_members_as_percent_of_their_mean_size": 85.7}}}, {"quantity": "energy per atom over the bulk metal, in eV", "methods_and_checks": ["Slab DFT in our DFT code, on the lowest flat and heaped clusters that a search with learned potentials and DFT found. Each semilocal method relaxed those, and any hybrid's or VASP's values are single points. A positive binding is a gain. One that breaks or much stretches a bond of the slab counts as reacted, and is used only where no other was found, or where most clusters react. A cluster is heaped if an atom sits on top of others, or stands over 1.2 Å above one and clearly further from the slab, so an upright one counts. Any other is called flat, and can be tilted, puckered or even three-dimensional. Either may be a saddle. This method missed our own marks against measurements. In r²SCAN+rVV10, dimers' binding on metals had a median error of 47% (0.09 eV; always guessing the measured median gives 34%), too strong in 6 of 14, with the right sign in 10 of 11 changes over 0.1 eV. Lone atoms' binding, nearly all on metals, had a median error of 26% (0.53 eV; always guessing the measured median gives 15%), too strong in 21 of 26, with the right sign in 48 of 62 changes over 0.1 eV. Whether the flat cluster of six is the lower gave the observed wetting in 50 of 59 pairs, and wrongly said 'wets' in 9 and 'does not wet' in 0, while guessing that metals alone are wetted gets 50. No nitride, silica or passivated face was among these. The search can miss a form's lowest cluster, and the slab, its mesh or a sheet's cell can be too small. A search of twice the effort from another seed, on 25 random pairs whose surface mostly stays intact, ended over 0.1 eV lower for 8 of 129 structures and as much higher for 1 (by at most 1.2 eV, or 11% of that one's binding against free atoms). It found 6 forms that the first hadn't, and missed 3. With a denser mesh (and a metal one layer thicker) or a wider sheet, the binding per atom of 12 clusters of four against free atoms moved by at most 0.09 eV (2%). Heaped less flat moved by at most 0.11 eV (10% of its mean size), but for one case whose new search missed the lowest heap, by 2.0 eV."], "members": [{"member": "2 atoms", "note": "Its own record lists doubts.", "r²SCAN+rVV10": 0.77, "RPBE": 0.77, "PBEsol": 0.89}, {"member": "3 atoms", "note": "Its own record lists doubts.", "r²SCAN+rVV10": 0.66, "RPBE": 0.65, "PBEsol": 0.75}, {"member": "4 atoms", "note": "Its own record lists doubts.", "r²SCAN+rVV10": 0.6, "RPBE": 0.59, "PBEsol": 0.66}], "agreement": {"margin": 0.04, "all methods": {"on_each_member's_sign": {"agree": 3, "disagree": 0}, "on_each_pair's_order": {"agree": 3, "disagree": 0}}, "RPBE against r²SCAN+rVV10": {"on_each_member's_sign": {"agree": 3, "disagree": 0}, "on_each_pair's_order": {"agree": 3, "disagree": 0}, "mean_difference": -0.00667, "mean_absolute_difference_as_percent_of_the_mean_size": 1.0, "mean_absolute_difference_in_changes_between_members_as_percent_of_their_mean_size": 5.9}, "PBEsol against r²SCAN+rVV10": {"on_each_member's_sign": {"agree": 3, "disagree": 0}, "on_each_pair's_order": {"agree": 3, "disagree": 0}, "mean_difference": 0.09, "mean_absolute_difference_as_percent_of_the_mean_size": 13.3, "mean_absolute_difference_in_changes_between_members_as_percent_of_their_mean_size": 35.3}}}]}